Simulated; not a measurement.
{"formula": "Ca2Al2Se5", "space_group": "P-3m1", "property": "band gap", "method": {"name": "HSE06, without phonons or spin–orbit coupling, but for the values that name the coupling", "program": "dft", "known_error": "In our tests on 150 semiconductors to which it gave 1 to 4 eV, HSE06 missed the measured gap by 0.3 eV on average, and was up to about 1 eV too narrow in ionic ones."}, "notes": ["The change that spin–orbit coupling makes to the gap is from HSE06 made self-consistent with it.", "In our tests on 16 gaps under 4 eV, HSE06 with the coupling was 0.2 eV narrower than measured on average, and it can be 1 eV narrower in an ionic crystal."], "structure": {"cell": {"a": 4.006, "c": 16.669}, "sites": [["Ca", "2d", "1/3", "2/3", 0.1056], ["Al", "2d", "1/3", "2/3", 0.6582], ["Se", "1a", 0, 0, 0], ["Se", "2d", "1/3", "2/3", 0.4013], ["Se", "2d", "1/3", "2/3", 0.7949]], "relaxed_in": "r²SCAN+rVV10", "starting_structure": "a guess, made by putting other elements into another crystal's structure, and relaxing or resizing it with learned potentials"}, "values": {"band_gap_eV": 1.69, "gap_type": "direct", "valence_top_at": "Γ", "conduction_bottom_at": "Γ", "least_direct_gap_eV": 1.69, "band_gap_with_spin_orbit_eV": 1.55, "least_direct_gap_with_spin_orbit_eV": 1.55}, "ground_state": {"method": "r²SCAN+rVV10", "program": "dft", "energy_above_hull_meV_per_atom": 85, "band_gap_eV": 1.34, "magnetic_order": "none"}, "run_times": {"this_property": ["HSE06 single point (9 atoms, 98 k-points): 21 s on 16 vCPUs (AMD EPYC).", "r²SCAN+SOC single point with band energies (9 atoms, 36 k-points, with a search for the band edges over many further k-points): 9 s on 16 vCPUs (AMD EPYC).", "HSE06 single point with band energies (9 atoms, 36 k-points, bands at 1 k-point): 10 s on 16 vCPUs (AMD EPYC).", "HSE06+SOC single point (9 atoms, 36 k-points): 60 s on 16 vCPUs (AMD EPYC).", "r²SCAN single point, 2 runs (9 atoms): 8 s (72 k-points) and 10 s (225 k-points) on 4 vCPUs (AMD EPYC).", "r²SCAN single point with band energies, 2 runs (9 atoms, 72 k-points): 8 s (bands at 4 k-points) and 14 s (bands at 59 k-points) on 4 vCPUs (AMD EPYC).", "Together these used 29 vCPU-minutes."]}}